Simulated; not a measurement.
{"formula": "Ba2NiH6", "space_group": "Cmce", "property": "Bader charges", "method": {"name": "r²SCAN, with Bader's analysis of the density", "program": "our DFT code", "known_error": "In our tests on over 100 crystals, our DFT code's and VASP's mean charges of an element differed by 0.01 e in the median, and by about 0.3 e at most, in perchlorates, where our DFT code's match a calculation with all the electrons."}, "notes": ["Sites are numbered by element in the order of the structure's list, and are given only where an element's atoms differ by 0.05 e or more.", "A Bader charge is not an oxidation state: in a salt it's usually smaller, and in an alloy it also counts how the atoms share the space.", "Our own script averages the atoms' charges, and gives any maximum of the density on a bond between two like atoms of a non-metal or metalloid to those atoms.", "The remaining notes are on the crystal's structure and ground state.", "The gap in r²SCAN is typically 20 to 30% too narrow, by our tests."], "values": {"mean_charges_e": {"Ba": 1.45, "Ni": 0.22, "H": -0.52}, "charges_of_unlike_sites_e": {"H1": -0.44, "H2": -0.69, "H3": -0.43}, "mean_basin_volumes_Å3": {"Ba": 25.8, "Ni": 14.5, "H": 9.5}}, "structure": {"cell": {"a": 14.641, "b": 5.801, "c": 5.801}, "sites": [["Ba", "8d", 0.3606, 0, 0], ["Ni", "4a", 0, 0, 0], ["H", "8d", 0.1045, 0, 0], ["H", "8e", 0.25, 0.2501, 0.25], ["H", "8f", 0, 0.189, 0.189]], "relaxed_in": "r²SCAN", "starting_structure": "a guess, made by putting other elements into another crystal's structure, and relaxing or resizing it with learned potentials"}, "ground_state": {"method": "r²SCAN", "program": "our DFT code", "energy_above_hull_meV_per_atom": 0, "magnetic_order": "none"}, "run_times": {"this_property": ["Our DFT code, r²SCAN single point with Bader charges (18 atoms, 160 k-points): 26 s on 4 vCPUs (Intel Xeon)."]}}